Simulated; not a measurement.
{"formula": "Fr5KH6", "space_group": "C2/m", "property": "Bader charges", "method": {"name": "r²SCAN+rVV10, with Bader's analysis of the density", "program": "our DFT code", "known_error": "In our tests on over 100 crystals, our DFT code's and VASP's mean charges of an element differed by 0.01 e in the median, and by about 0.3 e at most, in perchlorates, where our DFT code's match a calculation with all the electrons."}, "notes": ["A Bader charge is not an oxidation state: in a salt it's usually smaller, and in an alloy it also counts how the atoms share the space.", "Our own script averages the atoms' charges, and gives any maximum of the density on a bond between two like atoms of a non-metal or metalloid to those atoms.", "The values leave out spin–orbit coupling.", "The remaining notes are on the crystal's structure and ground state.", "Nearly all the compounds of Fr from which the hull is built are copies of like elements' compounds, so a missing competing phase is likelier than usual.", "The gap in r²SCAN+rVV10 is typically 20 to 30% too narrow, by our tests."], "structure": {"cell": {"a": 7.706, "b": 13.326, "c": 7.683, "beta": 109.56}, "sites": [["Fr", "2a", 0, 0, 0], ["Fr", "4g", 0, 0.3301, 0], ["Fr", "4h", 0, 0.1664, 0.5], ["K", "2d", 0, 0.5, 0.5], ["H", "4i", 0.2709, 0, 0.7418], ["H", "8j", 0.2327, 0.3455, 0.7354]], "relaxed_in": "r²SCAN+rVV10", "starting_structure": "a guess, made by putting other elements into another crystal's structure, with its cell estimated from like compounds, by learned potentials and a fit to DFT's volumes"}, "values": {"mean_charges_e": {"Fr": 0.75, "K": 0.8, "H": -0.76}, "mean_basin_volumes_Å3": {"Fr": 45.8, "K": 25.4, "H": 19.5}}, "ground_state": {"method": "r²SCAN+rVV10", "program": "our DFT code", "energy_above_hull_meV_per_atom": 13, "magnetic_order": "none"}, "run_times": {"this_property": ["Our DFT code, r²SCAN+rVV10 single point with Bader charges (12 atoms, 5×5×5 k-mesh): 15 s on 16 vCPUs (Intel Xeon)."]}}